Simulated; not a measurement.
{"formula": "Ba3Y2OsO9", "space_group": "P-3m1", "property": "phonon spectrum", "method": {"name": "harmonic phonons by finite displacements in r²SCAN", "program": "Our DFT code for the forces and phonopy 4.13 for the interpolation, with our own scripts for the force constants and sums", "known_error": "In our tests of r²SCAN, 11 of 136 crystals with a measured structure had an imaginary mode, and in 7 crystals whose lowest mode was at 20i to 73i cm⁻¹, VASP's lay within 9 cm⁻¹ of it."}, "notes": ["The force constants are from frozen waves at 4 distinct wavevectors, on a superlattice that is at least 12 Å across.", "The electrons are smeared by 0.15 eV, which weakens any anomaly that comes from the Fermi surface.", "The zone's boundary is listed only where a wave doubles the cell.", "The k-points can move a metal's low modes far: in our tests a denser mesh raised one by half in one metal, and made a large imaginary one real in another.", "The spectrum is that of this magnetic state, and weak moments that the real metal lacks could hide an instability.", "The dispersion's lines are in the reciprocal axes of the conventional cell, and run from Γ up to the wave that doubles the primitive cell. A point with * is interpolated, which is least sure for the lowest branches, and can make a real mode imaginary.", "A negative frequency is an imaginary one.", "The values leave out spin–orbit coupling.", "The remaining notes are on the crystal's structure and ground state.", "Without a U, r²SCAN can turn an insulating oxide or halide with moments into a metal.", "The magnetic orders were compared without spin–orbit coupling, which is strong on Os, and can change which is lowest.", "r²SCAN can give a metal moments that are too large, or that the real one lacks, and can choose the wrong order."], "caution": "Some of these results are doubtful; see the notes after them.", "structure": {"cell": {"a": 6.025, "c": 7.345}, "sites": [["Ba", "1a", 0, 0, 0], ["Ba", "2d", "1/3", "2/3", 0.3153], ["Y", "2d", "1/3", "2/3", 0.8276], ["Os", "1b", 0, 0, 0.5], ["O", "3e", 0.5, 0, 0], ["O", "6i", 0.1516, 0.8484, 0.6489]], "relaxed_in": "r²SCAN", "starting_structure": "a guess, made by putting other elements into another crystal's structure, and relaxing or resizing it with learned potentials"}, "values": {"has_imaginary_modes": true, "most_imaginary_frequency_cm-1": -107, "most_imaginary_at": "A", "highest_frequency_cm-1": 787, "optical_frequencies_at_gamma_cm-1": [-79, 38, 38, 76, 76, 80, 80, 80, 80, 81, 81, 83, 89, 91, 91, 190, 190, 194, 217, 217, 236, 236, 244, 258, 263, 282, 282, 335, 335, 353, 353, 368, 372, 491, 491, 554, 554, 572, 594, 594, 763, 787], "frequencies_at_zone_boundary_cm-1": {"A": [-107, -92, -92, 51, 51, 66, 66, 73, 79, 79, 88, 88, 100, 100, 109, 109, 111, 129, 154, 179, 179, 242, 242, 242, 243, 243, 255, 255, 267, 282, 331, 331, 352, 357, 357, 382, 488, 488, 559, 559, 592, 592, 598, 728, 779], "M": [-67, 60, 62, 65, 65, 68, 73, 73, 76, 90, 103, 104, 113, 117, 122, 127, 156, 165, 168, 170, 204, 211, 213, 222, 242, 258, 264, 272, 279, 287, 309, 338, 342, 349, 381, 400, 429, 498, 558, 561, 584, 586, 589, 734, 734], "L": [54, 58, 66, 67, 69, 70, 73, 76, 81, 83, 89, 94, 94, 107, 117, 121, 163, 170, 171, 194, 201, 206, 207, 219, 238, 247, 259, 262, 273, 294, 311, 324, 346, 371, 382, 407, 435, 502, 552, 567, 587, 593, 594, 695, 748]}, "dispersion_cm-1": {"(ζ, 0, 0)": {"ζ = 0": [-79, 0, 0, 0, 38, 38, 76, 76, 80, 80, 80, 80, 81, 81, 83, 89, 91, 91, 190, 190, 194, 217, 217, 236, 236, 244, 259, 263, 282, 282, 335, 335, 353, 353, 368, 372, 491, 491, 554, 554, 572, 594, 594, 763, 787], "ζ = 1/4*": [-61, 36, 45, 63, 67, 72, 73, 74, 79, 82, 83, 93, 95, 104, 106, 110, 129, 138, 169, 177, 183, 212, 231, 234, 237, 254, 256, 259, 278, 294, 327, 332, 347, 353, 377, 389, 457, 489, 556, 570, 577, 589, 592, 749, 755], "ζ = 1/2": [-67, 60, 62, 65, 65, 68, 73, 73, 76, 90, 103, 104, 113, 117, 122, 127, 156, 165, 168, 170, 204, 211, 213, 222, 242, 258, 264, 272, 279, 287, 309, 338, 342, 349, 381, 400, 429, 498, 558, 561, 584, 586, 589, 734, 734]}, "(ζ, ζ, 0)": {"ζ = 0": [-79, 0, 0, 0, 38, 38, 76, 76, 80, 80, 80, 80, 81, 81, 83, 89, 91, 91, 190, 190, 194, 217, 217, 236, 236, 244, 259, 263, 282, 282, 335, 335, 353, 353, 368, 372, 491, 491, 554, 554, 572, 594, 594, 763, 787], "ζ = 1/3*": [56, 57, 57, 67, 67, 68, 68, 68, 74, 93, 97, 97, 110, 110, 114, 154, 154, 167, 180, 180, 194, 212, 221, 221, 249, 249, 273, 273, 273, 279, 323, 323, 338, 348, 393, 393, 469, 469, 557, 562, 562, 579, 584, 738, 738], "ζ = 1/2": [-67, 60, 62, 65, 65, 68, 73, 73, 76, 90, 103, 104, 113, 117, 122, 127, 156, 165, 168, 170, 204, 211, 213, 222, 242, 258, 264, 272, 279, 287, 309, 338, 342, 349, 381, 400, 429, 498, 558, 561, 584, 586, 589, 734, 734]}, "(0, 0, ζ)": {"ζ = 0": [-79, 0, 0, 0, 38, 38, 76, 76, 80, 80, 80, 80, 81, 81, 83, 89, 91, 91, 190, 190, 194, 217, 217, 236, 236, 244, 259, 263, 282, 282, 335, 335, 353, 353, 368, 372, 491, 491, 554, 554, 572, 594, 594, 763, 787], "ζ = 1/4*": [-96, -67, -67, 35, 35, 58, 70, 70, 77, 77, 80, 84, 92, 92, 99, 106, 107, 107, 180, 185, 185, 225, 225, 241, 241, 243, 264, 273, 273, 273, 332, 332, 354, 356, 356, 383, 489, 489, 557, 557, 583, 593, 593, 748, 783], "ζ = 1/2": [-107, -92, -92, 51, 51, 66, 66, 73, 79, 79, 88, 88, 100, 100, 109, 109, 111, 129, 154, 179, 179, 242, 242, 242, 243, 243, 255, 255, 267, 282, 331, 331, 352, 357, 357, 382, 488, 488, 559, 559, 592, 592, 598, 728, 779]}}, "density_of_states": {"bin_width_cm-1": 40, "percent_of_modes": [1, 18, 14, 4, 8, 8, 10, 3, 7, 5, 1, 2, 2, 2, 9, 0, 0, 1, 3, 1], "percent_imaginary": 1.9}, "mean_frequency_cm-1": null, "zero_point_energy_meV_per_atom": null, "vibrational_entropy_J_per_K_mol_atoms": null, "isochoric_heat_capacity_J_per_K_mol_atoms": null}, "ground_state": {"method": "r²SCAN", "program": "our DFT code", "energy_above_hull_meV_per_atom": 6, "magnetic_order": "ferromagnetic", "kind_of_order_is_decided_in_this_method": false}, "notes_on_the_results": {"notes": ["The imaginary modes weren't calculated again with more k-points, although too few can make one where the bands are steep.", "There are imaginary modes at 3 of the 4 wavevectors that were calculated. The lowest calculated mode is 107i cm⁻¹ at A. It has 100% of its kinetic energy on O, and moves the atoms mostly perpendicular to c. O moves furthest. So in r²SCAN the crystal would distort at 0 K, but that functional can invent such a mode in a magnetic metal. In our test it gave a stable ferromagnet (hcp Co) a mode of about 250i cm⁻¹ in two codes, where PBEsol has a real one at 266 cm⁻¹.", "The sums over the modes don't count as values, since they need every mode to be real. With every imaginary mode, which is 1.9% of all, taken as a real one of the same size, the sums over the zone give a mean frequency of 262 cm⁻¹, a zero-point energy of 48.8 meV per atom, and at 298 K an entropy of 28.8 and a heat capacity of 21.1 J/(K·mol of atoms). The lowest gap in the spectrum runs from 296 to 309 cm⁻¹.", "It's calculated as a metal, without LO–TO splitting, so if the real crystal has a gap, the top of each band of modes may be too low.", "The forces are those of its calculated ferromagnetic order at 0 K.", "The remaining notes are on the crystal's structure and ground state.", "The magnetic order is undecided, since the lowest states are too close to rank with confidence.", "The Os ions lie on a symmetry axis and, by a rough count from the net moment, may have their d level partly filled. Uniform strains that split it led to no clearly lower state, but no run started from a Jahn–Teller distortion that alternates from ion to ion. So r²SCAN could have missed a gap that needs such a distortion, or an order of the orbitals or charges.", "The ground state's Fermi level lies about 0.5 eV above a gap of about 0.5 eV, with 2 electrons between them for every 15 atoms, and about 0.2 eV below a gap of about 0.5 eV, with 1 hole between them for every 15 atoms.", "Spin–orbit coupling takes the ground state's density of states at the Fermi level from 0.38 to 0.25 per eV per atom."]}, "run_times": {"this_property": ["Our DFT code, r²SCAN single point (15 atoms, 144 k-points, spin-polarised): 49 s on 4 vCPUs (Intel Xeon).", "Our DFT code, r²SCAN single point, 56 runs (spin-polarised): from 24 s (15 atoms, 144 k-points) to 1.8 min (30 atoms, 72 k-points) on 16 vCPUs (Intel Xeon), summing to 62 min.", "phonopy, phonon spectrum and thermal properties from given force constants (15 atoms): 2 s on 4 vCPUs (AMD EPYC).", "phonopy, phonon density of states from given force constants (15 atoms): 1 s on 4 vCPUs (AMD EPYC).", "phonopy, phonon dispersion from given force constants (15 atoms): 1 s on 4 vCPUs (AMD EPYC).", "Together these used 16 vCPU-hours."]}}